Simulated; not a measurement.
{"series": "Zr at the grain boundaries of Rh (fcc)", "what_changes": "the boundary", "about": "These values are gathered from the members' own records, and the series may have further members that aren't given here. A pair of members is compared in the methods that have both. The methods disagree on it if two put it in opposite orders, each by more than any stated margin, and it's otherwise too close to tell if one is within that margin. Signs are counted likewise. A percentage is null where the mean size is within the margin. Agreement between methods doesn't show that they're right.", "quantities": [{"quantity": "segregation energy, in eV: the guest's lowest form at the boundary less its lowest in the bulk, so negative where it's bound", "methods_and_checks": ["r²SCAN relaxations, from a learned potential's search, with the other methods as single points on those structures, scaled to their own lattices. They're at 0 K, with one guest in a small periodic cell. In our tests on 14 cases in metals, twice the area moved the lowest segregation energy by 0.04 eV on average (6% of the mean size, and at most 0.20 eV), and the change in the work of separation by 0.05 eV on average (5% of the mean size, and at most 0.39 eV). Harder searches on other potentials found a form over 0.05 eV lower, in the bulk or at the boundary, in none of 40 random cases, and on the faces in 1 of 40. This sort missed its lab check, of segregation energies in metals. Differences between guests' enthalpies in one metal were off by 0.43 eV, or 139% of their measured size. The median of three of our higher-energy boundaries stood for a polycrystal. Ours is the lowest site's energy at 0 K, while a measurement is made hot, and averages over many sites."], "members": [{"member": "Σ3 (111)[1-10] symmetric tilt boundary", "r²SCAN": -0.1, "PBEsol": -0.1, "RPBE": -0.08}, {"member": "Σ11 (113)[1-10] symmetric tilt boundary", "r²SCAN": -0.28, "PBEsol": -0.32, "RPBE": -0.26}, {"member": "Σ3 (112)[1-10] symmetric tilt boundary", "r²SCAN": -0.36, "PBEsol": -0.42, "RPBE": -0.34}, {"member": "Σ9 (221)[1-10] symmetric tilt boundary", "r²SCAN": -0.41, "PBEsol": -0.47, "RPBE": -0.37}, {"member": "Σ5 (001) twist boundary", "r²SCAN": -0.54, "PBEsol": -0.62, "RPBE": -0.5}, {"member": "Σ7 (321)[-111] symmetric tilt boundary", "r²SCAN": -0.41, "PBEsol": -0.46, "RPBE": -0.38}, {"member": "Σ5 (210)[001] symmetric tilt boundary", "r²SCAN": -0.63, "PBEsol": -0.7, "RPBE": -0.57}, {"member": "Σ5 (310)[001] symmetric tilt boundary", "r²SCAN": -0.88, "PBEsol": -1.01, "RPBE": -0.81}], "agreement": {"margin": 0.05, "all methods": {"on_each_member's_sign": {"agree": 8, "disagree": 0}, "on_each_pair's_order": {"agree": 25, "disagree": 0, "too_close_to_tell": 3}}, "PBEsol against r²SCAN": {"on_each_member's_sign": {"agree": 8, "disagree": 0}, "on_each_pair's_order": {"agree": 25, "disagree": 0, "too_close_to_tell": 3}, "mean_difference": -0.0612, "mean_absolute_difference_as_percent_of_the_mean_size": 13.6, "mean_absolute_difference_in_changes_between_members_as_percent_of_their_mean_size": 15.1}, "RPBE against r²SCAN": {"on_each_member's_sign": {"agree": 8, "disagree": 0}, "on_each_pair's_order": {"agree": 25, "disagree": 0, "too_close_to_tell": 3}, "mean_difference": 0.0375, "mean_absolute_difference_as_percent_of_the_mean_size": 8.3, "mean_absolute_difference_in_changes_between_members_as_percent_of_their_mean_size": 8.0}}}, {"quantity": "change in the ideal work of separation, in eV for each guest, when the boundary is parted into two free faces, with the guest in its lowest form on or just under either face", "methods_and_checks": ["r²SCAN relaxations, from a learned potential's search, with the other methods as single points on those structures, scaled to their own lattices. They're at 0 K, with one guest in a small periodic cell. In our tests on 14 cases in metals, twice the area moved the lowest segregation energy by 0.04 eV on average (6% of the mean size, and at most 0.20 eV), and the change in the work of separation by 0.05 eV on average (5% of the mean size, and at most 0.39 eV). Harder searches on other potentials found a form over 0.05 eV lower, in the bulk or at the boundary, in none of 40 random cases, and on the faces in 1 of 40. This sort passed its lab check, of the sign of a guest's effect on cohesion in metals. Most of those measurements are loose, and the size of the change is unchecked."], "members": [{"member": "Σ3 (111)[1-10] symmetric tilt boundary", "note": "In r²SCAN, on the faces, the cell without the guest is magnetic, which may be an artefact.", "r²SCAN": -0.31, "PBEsol": -0.3, "RPBE": -0.3}, {"member": "Σ11 (113)[1-10] symmetric tilt boundary", "r²SCAN": -0.23, "PBEsol": -0.26, "RPBE": -0.14}, {"member": "Σ3 (112)[1-10] symmetric tilt boundary", "r²SCAN": -0.17, "PBEsol": -0.2, "RPBE": -0.03}, {"member": "Σ9 (221)[1-10] symmetric tilt boundary", "note": "In r²SCAN, on the faces, the cell without the guest is magnetic, which may be an artefact.", "r²SCAN": -0.07, "PBEsol": -0.02, "RPBE": -0.08}, {"member": "Σ5 (001) twist boundary", "r²SCAN": 0.11, "PBEsol": 0.05, "RPBE": 0.27}, {"member": "Σ7 (321)[-111] symmetric tilt boundary", "note": "In r²SCAN, on the faces, the cell without the guest is magnetic, which may be an artefact.", "r²SCAN": -0.1, "PBEsol": -0.22, "RPBE": 0.01}, {"member": "Σ5 (210)[001] symmetric tilt boundary", "note": "In r²SCAN, on the faces, the cell without the guest is magnetic, which may be an artefact.", "r²SCAN": 0.14, "PBEsol": 0.02, "RPBE": 0.3}, {"member": "Σ5 (310)[001] symmetric tilt boundary", "r²SCAN": 0.4, "PBEsol": 0.43, "RPBE": 0.48}], "agreement": {"margin": 0.05, "all methods": {"on_each_member's_sign": {"agree": 3, "disagree": 0, "too_close_to_tell": 5}, "on_each_pair's_order": {"agree": 21, "disagree": 1, "too_close_to_tell": 6}}, "PBEsol against r²SCAN": {"on_each_member's_sign": {"agree": 5, "disagree": 0, "too_close_to_tell": 3}, "on_each_pair's_order": {"agree": 22, "disagree": 0, "too_close_to_tell": 6}, "mean_difference": -0.0338, "mean_absolute_difference_as_percent_of_the_mean_size": 29.4, "mean_absolute_difference_in_changes_between_members_as_percent_of_their_mean_size": 28.0}, "RPBE against r²SCAN": {"on_each_member's_sign": {"agree": 6, "disagree": 0, "too_close_to_tell": 2}, "on_each_pair's_order": {"agree": 24, "disagree": 0, "too_close_to_tell": 4}, "mean_difference": 0.0925, "mean_absolute_difference_as_percent_of_the_mean_size": 49.7, "mean_absolute_difference_in_changes_between_members_as_percent_of_their_mean_size": 27.8}}}]}